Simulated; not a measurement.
{"material": "Pnnm CuSe₂(010) on Pnma Rb₂ZnCl₄(010)", "family": "metals on semiconductors and insulators", "design": {"substrate": "Rb2ZnCl4", "film": "CuSe2", "fit": 1}, "method": "One abrupt interface between two stoichiometric slabs in vacuum, at 0 K, with the film strained to the substrate. Indices are on the axes of each space group's standard setting. Each crystal was relaxed beforehand in r²SCAN+rVV10 in VASP. The learned potential PET-MAD ranked its faces and endings, and with D3 chose the arrangement, and but for magnetic metals and some other magnets set the film's thinning and inner displacements and each slab's far face, which DFT holds as they are. r²SCAN+rVV10 in our DFT code (PAW, 480 eV, dipole correction) relaxed up to 6 Å on each side of the interface, and the same atoms of each slab alone, for up to three pairs of endings. The values are those of the pair with the highest work of separation less the cost of its two cuts, which is the potential's less what the bare slabs gain in DFT. Band edges are those of the unstrained bulk crystals in HSE06, plus any spin–orbit shift from r²SCAN in VASP, lined up by the atoms' potentials in each slab's middle, and followed to the interface along any field there.", "check_against_measurements": {"summary": "The barriers were compared with published measurements on 249 pairs, whatever face was measured and with a pair's two barriers related by its measured gap, and were 0.45 eV off for electrons and 0.53 for holes (root mean square), with the largest misses on wide gaps. Their differences between two substrates under one metal beat predicting none, though for electrons only narrowly without the gaps of over 5 eV, but those between two metals on one substrate didn't: they were 0.44 eV off against 0.38, though 70% of those measured at 0.2 eV or more had the right sign. The works were compared with those of 62 pairs, mostly from liquid drops on ceramics or glass and then raised by 28% (the median by which the solid metals' calculated surface energies exceed their liquids' measured surface tensions), and were 0.76 J/m² too high on average, most of all on nitrides, SiC and diamond, and their differences were worse than predicting none (1.04 against 0.54 J/m²). The dipole is unchecked. Where two metals' barriers were calculated to differ by 0.65 eV or more, the measured difference was typically a third of that, so a ranking of metals is the calculation's, and may not hold in real contacts. The 25 electron barriers that were calculated at 0.6 eV or less, with 1.5 eV or more for holes, were 0.5 eV too low on average. About a fifth of the library was added after this comparison: most of its magnets, ordered alloys and semimetals, every crystal of over 24 atoms, and those with Pr, Nd or a noble gas. Eleven electron barriers with those metals, seven of them Cr's, were then 0.77 eV off, or 0.43 without Cr on BN, which was 2.2 eV too low. Three more were stopped unfinished.", "properties": {"electron barrier": {"bar": "missed, with an error in a change of substrate of 0.63 eV, against a bar of 0.40 and 1.31 for predicting no change", "least_change_taken_as_resolved": "0.65 eV"}, "hole barrier": {"bar": "missed, with an error in a change of substrate of 0.80 eV, against a bar of 0.40 and 1.71 for predicting no change", "least_change_taken_as_resolved": "0.8 eV"}}, "failed": {"a barrier's change between two metals on one substrate": "an error of 0.44 eV, against a bar of 0.40 and 0.38 for predicting no change", "work of separation": "an error in a change of 1.04 J/m², against a bar of 0.45 and 0.54 for predicting no change"}}, "known_limit": "Against measurements of liquid metals on crystals with a gap, this method's works of separation did worse than predicting no change. They are those of ideal, clean faces, and can be many times the measured ones, above all on diamond, SiC and nitrides.", "warnings": ["Only those faces of Rb₂ZnCl₄ that have small cells were tried, so it may have one of lower energy.", "Nothing tests how far the two crystals would react in time, or whether this interface could be grown. Other faces, endings or oxygen contents can give very different values."], "caution": "Some of these results are doubtful; see the notes after them.", "substrate": {"formula": "Rb2ZnCl4", "space_group": "Pnma", "lattice_lengths_A": [9.216, 7.102, 12.592], "face": "(010)", "cells_in_the_ending": 1, "outer_planes_before_relaxing": "Cl₂, Rb₄Zn₂Cl₄ at 1.8 Å (the cut goes through a plane of Cl₄, and leaves it partly filled, with Cl₂)", "on_the_relaxed_bare_face": "each element's outermost atom lies at a depth of 0.0 Å for Cl, 1.7 Å for Zn and 1.7 Å for Rb", "hse06_gap_eV": 5.96, "r2scan_rvv10_gap_without_spin_orbit_coupling_eV": 5.14, "spin_orbit_coupling_included": true, "bare_ionisation_energy_eV": 7.96, "bare_electron_affinity_eV": 2.0}, "film": {"formula": "CuSe2", "space_group": "Pnnm", "lattice_lengths_A": [5.006, 6.195, 3.737], "face": "(010)", "cells_in_the_ending": 1, "outer_planes_before_relaxing": "Se, Cu at 0.7 Å, Se at 1.4 Å", "on_the_relaxed_bare_face": "each element's outermost atom lies at a depth of 0.0 Å for Se and 0.9 Å for Cu", "note": "The lattice lengths are the unstrained crystal's, and the bare levels the strained film's.", "bare_work_function_eV": 5.27}, "fit": "6 cells of CuSe₂(010) on 1 of Rb₂ZnCl₄(010), with [102] along [100], in 116.0 Å² and 156 atoms; the film is strained by +4.5% and −1.0% in the plane and −2.0% along its normal", "values": {"electron_barrier_eV": 3.07, "hole_barrier_eV": 2.89, "work_of_separation_J_per_m2": 0.27, "shortest_distance_across_A": 2.51, "interface_dipole_eV": 0.2}, "standard_errors": {}, "definitions": {"electron_barrier_eV": "The substrate's conduction edge less the Fermi level.", "hole_barrier_eV": "The Fermi level less the substrate's valence edge.", "work_of_separation_J_per_m2": "The energy to part the interface into two relaxed slabs, with the film still strained.", "shortest_distance_across_A": "The shortest distance between an atom of the substrate and one of the film.", "interface_dipole_eV": "How far joining raises the film's levels against the substrate's, from where a common vacuum level puts them."}, "search": ["the learned potential PET-MAD, with D3's dispersion, relaxed 32 placings, and has a work of separation of 0.27 J/m² for this one", "Rb₂ZnCl₄ ends, before relaxing and in one cell of its face, in Cl₂, Rb₄Zn₂Cl₄ at 1.8 Å (the cut goes through a plane of Cl₄, and leaves it partly filled, with Cl₂)", "CuSe₂ ends, before relaxing and in one cell of its face, in Se, Cu at 0.7 Å, Se at 1.4 Å"], "other_endings": [], "bonding": "shortest distance across 2.51 Å (Cu–Cl, the film's atom first); contacts within 1.17 times their covalent radii and 0.7 Å of both atoms' shortest: Cu–Cl 1.7 per nm² at 2.51–2.58 Å, Se–Rb 4.3 per nm² at 3.56–3.89 Å", "structure": {"cell_A": [[9.216, 0.0, 0.0], [0.0, 12.592, 0.0], [0.0, 0.0, 48.0]], "symbols": "Cl Cl Rb Rb Rb Rb Zn Zn Cl Cl Cl Cl Cl Cl Cl Cl Rb Rb Rb Rb Zn Zn Cl Cl Cl Cl Cl Cl Cl Cl Rb Rb Rb Rb Zn Zn Cl Cl Cl Cl Cl Cl Cl Cl Rb Rb Rb Rb Zn Zn Cl Cl Cl Cl Cl Cl Cl Cl Rb Rb Rb Rb Zn Zn Cl Cl Cl Cl Cl Cl Cl Cl Rb Rb Rb Rb Zn Zn Cl Cl Cl Cl Cl Cl Se Cu Se Se Cu Se Se Cu Se Se Cu Se Se Cu Se Se Cu Se Se Cu Se Se Cu Se Se Cu Se Se Cu Se Se Cu Se Se Cu Se Se Cu Se Se Cu Se Se Cu Se Se Cu Se Se Cu Se Se Cu Se Se Cu Se Se Cu Se Se Cu Se Se Cu Se Se Cu Se Se Cu Se", "substrate_atoms": 84, "positions_from_the_learned_potential_A": [[1.66, 8.37, 7.34], [6.26, 10.53, 7.34], [4.76, 4.06, 9.46], [0.15, 2.24, 9.46], [7.95, 8.19, 9.06], [3.35, 10.72, 9.07], [7.07, 11.72, 9.03], [2.46, 7.18, 9.03], [4.71, 7.32, 9.36], [0.1, 11.57, 9.35], [6.36, 1.27, 9.13], [1.75, 5.03, 9.11], [3.04, 1.6, 10.69], [7.65, 4.7, 10.69], [6.18, 10.69, 10.9], [1.56, 8.2, 10.9], [4.42, 8.47, 12.64], [9.02, 10.42, 12.64], [1.13, 5.4, 12.66], [5.74, 0.9, 12.67], [2.1, 0.91, 12.64], [6.71, 5.39, 12.64], [4.47, 5.08, 12.66], [9.08, 1.21, 12.66], [2.88, 11.38, 12.8], [7.48, 7.51, 12.8], [1.65, 8.25, 14.36], [6.26, 10.63, 14.36], [7.57, 4.34, 14.44], [2.96, 1.96, 14.44], [4.76, 4.08, 16.18], [0.16, 2.22, 16.18], [8.06, 7.33, 16.18], [3.45, 11.56, 16.18], [7.15, 11.63, 16.18], [2.54, 7.26, 16.18], [4.78, 7.39, 16.18], [0.18, 11.5, 16.18], [6.29, 1.13, 16.18], [1.68, 5.16, 16.18], [2.96, 1.96, 17.91], [7.57, 4.34, 17.91], [6.26, 10.63, 17.99], [1.65, 8.25, 17.99], [4.45, 8.51, 19.73], [9.06, 10.37, 19.73], [1.16, 5.26, 19.73], [5.77, 1.03, 19.73], [2.06, 0.97, 19.73], [6.67, 5.33, 19.73], [4.43, 5.2, 19.73], [9.04, 1.1, 19.73], [2.93, 11.46, 19.73], [7.54, 7.43, 19.73], [1.65, 8.25, 21.46], [6.26, 10.63, 21.46], [7.57, 4.34, 21.54], [2.96, 1.96, 21.54], [4.74, 4.11, 23.13], [0.13, 2.17, 23.14], [8.03, 7.35, 23.21], [3.5, 11.64, 23.21], [7.2, 11.63, 23.29], [2.49, 7.27, 23.3], [4.73, 7.45, 23.35], [0.21, 11.39, 23.05], [6.26, 1.12, 23.2], [1.65, 5.16, 23.17], [2.92, 2.18, 25.08], [7.43, 4.29, 24.95], [6.37, 10.75, 25.21], [1.61, 8.06, 25.25], [4.49, 8.58, 26.63], [9.14, 10.25, 27.02], [1.25, 4.82, 26.55], [5.81, 1.65, 26.8], [1.82, 0.9, 26.6], [6.73, 5.37, 26.83], [4.5, 5.3, 27.03], [8.86, 0.74, 26.1], [2.95, 11.53, 26.54], [7.52, 7.46, 26.55], [7.82, 4.1, 28.36], [1.96, 2.09, 28.49], [1.87, 8.5, 40.66], [1.17, 10.69, 39.76], [3.75, 11.07, 39.42], [0.6, 9.94, 37.52], [4.24, 11.75, 36.92], [1.74, 11.48, 36.18], [1.74, 8.34, 34.54], [1.15, 10.73, 33.8], [3.64, 10.99, 33.2], [0.64, 9.98, 31.32], [4.17, 11.74, 30.97], [1.82, 11.56, 30.03], [1.87, 2.2, 40.66], [1.17, 4.39, 39.76], [3.75, 4.77, 39.42], [0.6, 3.64, 37.52], [4.24, 5.46, 36.92], [1.74, 5.18, 36.18], [1.73, 2.01, 34.52], [1.18, 4.41, 33.8], [3.69, 4.68, 33.21], [0.68, 3.75, 31.4], [4.24, 5.42, 30.97], [1.87, 5.35, 30.11], [8.01, 10.6, 40.66], [7.31, 0.2, 39.76], [0.67, 0.57, 39.42], [6.74, 12.04, 37.52], [1.17, 1.26, 36.92], [7.88, 0.99, 36.18], [7.89, 10.45, 34.53], [7.35, 0.23, 33.79], [0.62, 0.52, 33.09], [6.78, 12.09, 31.33], [1.15, 1.29, 30.75], [7.91, 1.04, 29.98], [8.01, 4.3, 40.66], [7.31, 6.49, 39.76], [0.67, 6.87, 39.42], [6.74, 5.74, 37.52], [1.17, 7.56, 36.92], [7.88, 7.28, 36.18], [7.89, 4.13, 34.54], [7.3, 6.52, 33.82], [0.59, 6.8, 33.21], [6.79, 5.86, 31.4], [1.14, 7.53, 30.98], [7.97, 7.44, 30.11], [4.94, 0.1, 40.66], [4.24, 2.3, 39.76], [6.82, 2.67, 39.42], [3.67, 1.54, 37.52], [7.31, 3.36, 36.92], [4.81, 3.08, 36.18], [4.82, 12.51, 34.54], [4.29, 2.3, 33.82], [6.8, 2.61, 33.14], [3.81, 1.61, 31.43], [7.36, 3.39, 30.83], [4.94, 3.18, 30.1], [4.94, 6.4, 40.66], [4.24, 8.59, 39.76], [6.82, 8.97, 39.42], [3.67, 7.84, 37.52], [7.31, 9.65, 36.92], [4.81, 9.38, 36.18], [4.8, 6.25, 34.54], [4.22, 8.61, 33.78], [6.72, 8.91, 33.2], [3.73, 7.9, 31.26], [7.28, 9.64, 30.97], [4.92, 9.57, 30.04]], "relaxed_positions_A": [[1.66, 8.37, 7.34], [6.26, 10.53, 7.34], [4.76, 4.06, 9.46], [0.15, 2.24, 9.46], [7.95, 8.19, 9.06], [3.35, 10.72, 9.07], [7.07, 11.72, 9.03], [2.46, 7.18, 9.03], [4.71, 7.32, 9.36], [0.1, 11.57, 9.35], [6.36, 1.27, 9.13], [1.75, 5.03, 9.11], [3.04, 1.6, 10.69], [7.65, 4.7, 10.69], [6.18, 10.69, 10.9], [1.56, 8.2, 10.9], [4.42, 8.47, 12.64], [9.02, 10.42, 12.64], [1.13, 5.4, 12.66], [5.74, 0.9, 12.67], [2.1, 0.91, 12.64], [6.71, 5.39, 12.64], [4.47, 5.08, 12.66], [9.08, 1.21, 12.66], [2.88, 11.38, 12.8], [7.48, 7.51, 12.8], [1.65, 8.25, 14.36], [6.26, 10.63, 14.36], [7.57, 4.34, 14.44], [2.96, 1.96, 14.44], [4.76, 4.08, 16.18], [0.16, 2.22, 16.18], [8.06, 7.33, 16.18], [3.45, 11.56, 16.18], [7.15, 11.63, 16.18], [2.54, 7.26, 16.18], [4.78, 7.39, 16.18], [0.18, 11.5, 16.18], [6.29, 1.13, 16.18], [1.68, 5.16, 16.18], [2.96, 1.96, 17.91], [7.57, 4.34, 17.91], [6.26, 10.63, 17.99], [1.65, 8.25, 17.99], [4.45, 8.51, 19.73], [9.06, 10.37, 19.73], [1.16, 5.26, 19.73], [5.77, 1.03, 19.73], [2.06, 0.97, 19.73], [6.67, 5.33, 19.73], [4.43, 5.2, 19.73], [9.04, 1.1, 19.73], [2.93, 11.46, 19.73], [7.54, 7.43, 19.73], [1.65, 8.25, 21.46], [6.26, 10.63, 21.46], [7.57, 4.34, 21.54], [2.96, 1.96, 21.54], [4.75, 4.12, 23.16], [0.13, 2.17, 23.15], [8.03, 7.35, 23.22], [3.5, 11.64, 23.22], [7.2, 11.63, 23.29], [2.49, 7.27, 23.31], [4.73, 7.45, 23.33], [0.2, 11.4, 23.03], [6.27, 1.12, 23.2], [1.66, 5.16, 23.17], [2.91, 2.17, 25.07], [7.45, 4.28, 24.95], [6.38, 10.74, 25.2], [1.61, 8.07, 25.24], [4.49, 8.56, 26.65], [9.12, 10.26, 27.05], [1.25, 4.8, 26.56], [5.79, 1.65, 26.8], [1.82, 0.89, 26.61], [6.74, 5.37, 26.83], [4.5, 5.28, 26.98], [8.86, 0.74, 26.08], [2.95, 11.53, 26.54], [7.53, 7.45, 26.54], [7.81, 4.08, 28.37], [1.96, 2.09, 28.5], [1.87, 8.5, 40.65], [1.17, 10.69, 39.75], [3.75, 11.07, 39.41], [0.6, 9.94, 37.51], [4.24, 11.75, 36.91], [1.74, 11.48, 36.17], [1.74, 8.36, 34.52], [1.14, 10.72, 33.8], [3.65, 10.97, 33.19], [0.64, 9.97, 31.31], [4.22, 11.75, 30.95], [1.83, 11.57, 30.03], [1.87, 2.2, 40.65], [1.17, 4.4, 39.75], [3.75, 4.77, 39.41], [0.6, 3.64, 37.51], [4.24, 5.46, 36.91], [1.74, 5.18, 36.17], [1.72, 2.02, 34.49], [1.18, 4.41, 33.81], [3.69, 4.69, 33.21], [0.67, 3.75, 31.39], [4.24, 5.42, 30.95], [1.87, 5.36, 30.12], [8.01, 10.6, 40.65], [7.31, 0.2, 39.75], [0.68, 0.57, 39.41], [6.74, 12.04, 37.51], [1.17, 1.26, 36.91], [7.88, 0.99, 36.17], [7.88, 10.47, 34.52], [7.33, 0.23, 33.79], [0.63, 0.51, 33.09], [6.78, 12.07, 31.33], [1.17, 1.28, 30.74], [7.93, 1.04, 29.99], [8.01, 4.3, 40.65], [7.31, 6.49, 39.75], [0.68, 6.87, 39.41], [6.74, 5.74, 37.51], [1.17, 7.56, 36.91], [7.88, 7.28, 36.17], [7.89, 4.12, 34.52], [7.31, 6.5, 33.82], [0.6, 6.8, 33.22], [6.8, 5.85, 31.4], [1.16, 7.55, 30.96], [7.99, 7.45, 30.13], [4.94, 0.1, 40.65], [4.24, 2.3, 39.75], [6.82, 2.67, 39.41], [3.67, 1.54, 37.51], [7.31, 3.36, 36.91], [4.81, 3.09, 36.17], [4.8, 12.52, 34.52], [4.28, 2.3, 33.82], [6.79, 2.6, 33.13], [3.78, 1.61, 31.42], [7.36, 3.38, 30.81], [4.94, 3.19, 30.11], [4.94, 6.4, 40.65], [4.24, 8.59, 39.75], [6.82, 8.97, 39.41], [3.67, 7.84, 37.51], [7.31, 9.65, 36.91], [4.81, 9.38, 36.17], [4.81, 6.26, 34.52], [4.22, 8.59, 33.77], [6.73, 8.9, 33.21], [3.72, 7.89, 31.21], [7.3, 9.64, 30.96], [4.95, 9.58, 30.03]], "largest_force_eV_per_A": 0.038}, "notes_on_the_results": {"warnings": ["Rb₂ZnCl₄'s bare levels, and so the dipole, are those of its partly filled plane, and may be far from a real surface's. So may the line-up, where the crystals hardly bond."]}, "run_times": ["structure search with the learned potential PET-MAD and D3 (156 atoms): 259 s on 16 vCPUs (AMD EPYC).", "r²SCAN+rVV10 potentials and edges of a bulk crystal in our DFT code (28 atoms): 13 s on 16 vCPUs (AMD EPYC).", "HSE06 band edges of a bulk crystal in our DFT code (28 atoms): 16 s on 60 vCPUs (Intel Xeon).", "r²SCAN+rVV10 relaxation of a slab in our DFT code, 3 runs (72 to 156 atoms): 38 to 492 s each on 16 vCPUs (AMD EPYC, Intel Xeon).", "r²SCAN+rVV10 single point of a slab in our DFT code (156 atoms): 341 s on 60 vCPUs (Intel Xeon).", "r²SCAN+rVV10 single point of a slab in our DFT code, 2 runs (72 to 84 atoms): 104 to 155 s each on 16 vCPUs (AMD EPYC)."]}